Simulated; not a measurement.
{"reaction": "MoO2F2 + SiH4 → MoH(O)(SiH3O)F2", "what": "Addition in the gas: the Si–H bond of SiH4 adds across Mo=O, with H going to Mo.", "about": "One reaction of two uncharged molecules in the gas. The first is a precursor for atomic layer or chemical vapour deposition, a fragment of one or the product of its earlier exchanges, and the other a co-reactant, etchant, by-product or radical that it may meet. Such reactions run where doses overlap, and are only analogues of those on a surface. The reaction was listed by rule, so the same pair may react faster in another way, and its molecules may never have been made. Each is taken as a monomer, though some, such as BH3 and many of Al's, dimerise. Formulas show which atoms are joined, and no multiple bonds.", "method": {"program": "PySCF 2.15.1, in Gaussian basis sets with density fitting. Elements beyond Kr have scalar-relativistic core potentials, and lighter ones no relativity.", "search": "The learned potential OrbMol-v2 searched each molecule's shapes, conformers and spins. It sought the path from random guesses with the bonds half made, and by drawing the free molecules together, and followed each saddle down on both sides. Isomers of one complex are taken to interconvert freely.", "structures": "The lowest few forms of each molecule and the lowest path's saddles were relaxed in ωB97X-D3(BJ), in def2-TZVP with def2-SVP on C and H. So were that path's intermediates, and the reactants' complex and the deepest one where the potential binds them by over 34 kJ/mol, in one whole spin. That functional also gave the harmonic vibrations (by finite differences), the dipoles, the Mayer bond orders and the Hirshfeld charges, whose free atoms are spherical, spin-restricted Hartree–Fock ones.", "energies": "Single points on those structures in def2-TZVPD, with no counterpoise correction. ωB97M-V is the main method, and each molecule has the spin that is lowest in it. Open shells are unrestricted, and so is a singlet saddle, pair's complex or molecule with a partly filled d shell, where ωB97X-D3(BJ) finds that lower. Those states were tested for stability only in that functional, from which the others start. The d⁰ molecules of Cr, Ru and Os were tested too, unless a doubt says otherwise, but are taken as open shells only where all four functionals prefer that by 8 kJ/mol or more, since exact exchange favours it. Other singlet molecules are restricted and untested. r²SCAN has no exact exchange, and usually puts barriers too low. Spin–orbit coupling is left out, but for the levels of free O, OH and halogen atoms, which are from separate first-order PBE0 runs in our DFT code.", "CCSD(T)": "On restricted Hartree–Fock orbitals with a frozen core, in def2-TZVPP, plus MP2's change on going to def2-QZVPP. It isn't extrapolated to a complete basis. Transition metals' outer s and p shells, and the d shells of Ga to Br and In to I, are correlated in these valence bases with no counterpoise correction, which overbinds their saddles and complexes (by up to 26 kJ/mol, or 39%, in a few tests in MP2).", "thermal_terms": "Ideal gases at 1 bar, of rigid rotors with unscaled harmonic vibrations, each in one conformer. The entropy of modes under about 100 cm⁻¹ is damped by Grimme's formula. All the methods share these terms.", "rates": "Transition-state theory from the free reactants over each saddle, with Eckart's tunnelling. That is in series with their meeting, as hard spheres 5 Å across, and with the products' parting, by detailed balance with such a meeting (or for a single product, with its falling apart at kT/h). They're forward rates, in the limit of high pressure, with any complex in a steady state. An error of 10 kJ/mol changes one eightfold at 300 °C. The shared entropies' error can be tenfold too, and isn't in the spread."}, "known_errors": ["Against measurements on small molecules, ωB97M-V missed three of our five marks. Its reaction enthalpies are off by 7 kJ/mol on average (8%) in 27 cases with no transition metal, which passed, and by 20 (24%) in 14 with one, which missed. Its 16 rates of abstraction are off threefold on average, which passed. Its 12 other rates are off twentyfold, and their changes between like cases by 106%, which missed. The worst are its only two of transition metals: Ti(NMe2)4 with NH3 is ten million times too slow, for no known reason, and Fe(CO)4 with H2, which changes spin, 20,000 times too fast. Its 20 activation energies are off by 7 kJ/mol (42%), which missed. In that order CCSD(T), which lacks that Ti case, is off by 6%, 16%, elevenfold, eightfold and 21%. Four more cases have no calculated rate. Nearly all the rates are of silanes and germanes, and none is of Mo, W, Ru, Rh or Ir, nor of an exchange between centres, a silylation, an addition to an oxo or a transfer of O.", "In 47 random cases with a rate, most of them small, a separate search from other random starts gave one over ten times higher in 1 (2%), by 300,000 times, and over ten times lower in 2.", "DFT refines only the potential's lowest saddle for a stage, unless that fails. "], "molecules": {"MoO2F2": {"spin": "singlet", "charges_e": ["Mo +1.10"], "dipole_D": 0.82, "symmetry_number": 2}, "SiH4": {"spin": "singlet", "reacting_bonds": ["Si–H 1.48 Å, order 0.96"], "charges_e": ["Si +0.29"], "dipole_D": 0.0, "symmetry_number": 12}, "MoH(O)(SiH3O)F2": {"spin": "singlet", "reacting_bonds": ["Mo–H 1.69 Å, order 0.93", "Si–O 1.67 Å, order 0.96"], "charges_e": ["Mo +0.99", "Si +0.42"], "dipole_D": 3.13, "symmetry_number": 1}}, "the_parted_bond_in_the_product": "Si–H 2.95 Å, order 0.00", "reaction_enthalpy_at_298_K_kJ_mol": {"ωB97M-V": -44.5, "PW6B95-D3(BJ)": -39.3, "PBE0-D3(BJ)": -39.0, "r²SCAN-D4": -38.0, "CCSD(T)": -30.4, "range": "14.1 kJ/mol, 37% of their mean size", "signs": "agree"}, "of_which_zero_point_kJ_mol": 9.0, "reaction_entropy_at_298_K_J_mol_K": -124.0, "ωB97M-V_reaction_free_energy_at_1_bar_kJ_mol": {"100 °C": 2.6, "200 °C": 16.2, "300 °C": 29.7, "400 °C": 43.2}, "paths": [{"whole_spin": "singlet", "tries": 192, "path": "The lowest found. A lower one may exist.", "stages": [{"saddle_between": "the reactants' complex and the product, by descents in DFT", "imaginary_mode_cm-1": "357i", "enthalpy_over_the_free_reactants_at_298_K_kJ_mol": {"ωB97M-V": 72.9, "PW6B95-D3(BJ)": 66.2, "PBE0-D3(BJ)": 64.2, "r²SCAN-D4": 63.8, "CCSD(T)": 76.2, "range": "12.4 kJ/mol, 18% of their mean size", "signs": "agree"}, "of_which_zero_point_kJ_mol": 8.2, "entropy_at_298_K_J_mol_K": -142.9, "parting": ["Si–H 1.72 Å, order 0.40"], "forming": ["Mo–H 1.82 Å, order 0.54", "Si–O 1.92 Å, order 0.57"], "other_bonds_between_the_two": ["Mo–Si 2.83 Å, order 0.27"], "charge_on_the_first_reactants_atoms_e": -0.05, "structure_Å": "Mo 0.00 0.00 0.00; F 0.43 0.43 1.74; F -1.27 1.35 0.03; O 1.54 -0.09 -0.82; O -0.67 -1.51 -0.02; Si 0.98 -0.07 -2.66; H -0.08 -0.27 -3.70; H 1.55 1.27 -2.91; H 1.85 -1.25 -2.87; H -0.45 0.25 -1.74"}]}], "rates": {"°C": [100, 200, 300, 400], "log10_rate_constant_cm3_per_molecule_and_s": {"ωB97M-V": [-24.1, -21.8, -20.3, -19.2], "PW6B95-D3(BJ)": [-23.2, -21.1, -19.7, -18.7], "PBE0-D3(BJ)": [-22.9, -20.8, -19.5, -18.5], "r²SCAN-D4": [-22.8, -20.8, -19.4, -18.5], "CCSD(T)": [-24.6, -22.2, -20.6, -19.4], "range": [1.8, 1.4, 1.2, 0.9]}, "ωB97M-V_log10_chance_per_collision": [-14.7, -12.5, -11.0, -9.9], "ωB97M-V_limited_at_300_°C_by": "a saddle", "ωB97M-V_tunnelling_factor_at_the_highest_saddle": [1.1, 1.1, 1.0, 1.0]}, "doubts": ["A single product has to lose its energy in collisions, so at a reactor's low pressure the rate can be far lower, or the product may fall apart in another way."], "run_times": ["search over shapes, conformers and spins, with the learned potential OrbMol-v2, 3 runs (5 to 10 atoms): 13 to 27 s each on 4 vCPUs (AMD EPYC, Intel Xeon).", "ωB97X-D3(BJ) relaxations and vibrations, and single points in four functionals, in PySCF, 2 runs (5 to 10 atoms): 117 to 789 s each on 8 vCPUs (AMD EPYC).", "ωB97X-D3(BJ) relaxations and vibrations, and single points in four functionals, in PySCF (5 atoms): 24 s on 4 vCPUs (AMD EPYC).", "search for a reaction's path, with the learned potential OrbMol-v2, 2 runs (10 atoms): 175 to 362 s each on 16 vCPUs (AMD EPYC).", "ωB97X-D3(BJ) saddle search and vibrations, and single points in four functionals, in PySCF (10 atoms): 990 s on 8 vCPUs (AMD EPYC).", "CCSD(T) in a triple-zeta basis, and MP2 in that and a quadruple-zeta one, in PySCF, 2 runs (10 atoms): 930 to 1,327 s each on 16 vCPUs (AMD EPYC).", "CCSD(T) in a triple-zeta basis, and MP2 in that and a quadruple-zeta one, in PySCF (5 atoms): 209 s on 8 vCPUs (AMD EPYC).", "CCSD(T) in a triple-zeta basis, and MP2 in that and a quadruple-zeta one, in PySCF (5 atoms): 38 s on 4 vCPUs (AMD EPYC)."]}